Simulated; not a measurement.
{"film": "amorphous InGaZnO₄ of low density (5.24 g/cm³)", "defect": "one added F", "series": "Added F atoms in amorphous InGaZnO₄ of low density (5.24 g/cm³), from site to site", "method": "Plane-wave PAW DFT in our DFT code, at the one k-point (¼, ¼, ¼) and at the film's own fixed lattice. r²SCAN found the structures, with the middle of a smooth cutoff at 330 eV in the searches and then at 540 eV. HSE06, DD-PBE0 and HISS are single points at those structures, at 510 eV. DD-PBE0 has 1/ε∞ = 0.307 of exact exchange, by the film's calculated ε∞, and HISS is a double range-separated hybrid. An even number of electrons was relaxed without spin, and then tested for a lower magnetic state in r²SCAN, but not in the hybrids. \"HSE06, relaxed\" is no single point, but has each structure converged again in HSE06. At each charge DFT relaxed starting structures about the site. Where a first round of those gave a form of the wanted sort, with an even number of electrons, a learned potential proposed more. The lowest form of that sort was taken, which needn't be the lowest in the cell. Where hops were searched, it then settled, step by step, into any lower minimum that it reaches with its charge kept, either over less than 0.2 eV or, if that minimum is no hop away, by a way no higher than its lowest hop. The film wasn't annealed about it. Only the ion F⁻ was searched, between the film's atoms or in the place of an O that it pushes out. The first starts lay within about 3.5 Å of the chosen O, and were followed wherever they relaxed to. A hop moves the defect by over 1.5 Å, or changes which anions are bonded to each other. It keeps its charge all the way, and in r²SCAN has a barrier back of at least 0.15 eV. Ways on which the charge leaves for a band weren't aimed at, and don't count. A move of under 2.5 Å counts only if the ion both loses a metal and gains one. Changing places with an O was hardly searched. A hop may only cross the void that it's in, and leaving that can take several times as much, so the lowest doesn't show how mobile it is. A hop's barrier is r²SCAN's highest saddle over the start, with no zero-point energy or correction for images. Where it has several, those within 0.1 eV of that one were tested too, and some lower ones, as where its prefactor is large. Its rate adds the waiting time over any of them that lengthens the wait by a quarter or more in some method. An untested one may still be the slowest. A rate is along that one way, and counts no time in any minimum but the start. A hop's end may fall further. A single hop may be undone, so these aren't the activation energies of diffusion. Climbing-image nudged elastic bands (NEBs) ran towards the likeliest neighbouring minima. A saddle was sought at each hump, and any that converged was relaxed down both sides, until saddles, or NEBs with no hump, joined the two ends, or a few rounds had run. The lowest hops found are given, with each sort of end in turn. Rates are from harmonic transition-state theory with quantum modes and no thermal expansion, times Skodje and Truhlar's tunnelling factor for a parabolic barrier. A prefactor is one saddle's rate divided by exp(−barrier/kT), so it includes the zero-point energy, which the barrier leaves out. Every method's rate has r²SCAN's prefactor, in which any other mode within 15 cm⁻¹ of zero counts as 15. The modes are the whole cell's, at the lower cutoff. Structures and charges are r²SCAN's. A way that was still unjoined after a few rounds of NEBs was dropped, unless those put it under every joined hop, in which case more were run. In, Ga and Zn count as bonded to O, F or N within 2.65, 2.35 and 2.5 Å, and to Cl within 0.35 more. Two anions are bonded within 2.1 Å, or 2.3 with Cl. A metal's count of O leaves out an added O₂. Its bond to O is broken or made if it passes that length by 0.15 Å on both sides.", "film's_making": "The film is modelled by 8 cubic, periodic and stoichiometric cells of 168 atoms, with no surface and no hydrogen of their own. A learned potential cooled each from a melt, at 10 K/ps from 1,900 to 700 K, in a swollen box that it then released, which left it less dense, with wider voids. r²SCAN relaxed the cells to zero pressure, though a cube keeps a shear stress of about 1 GPa, and aged them: it put a vacancy (neutral, and +2) or a proton at each O, or a hydride beside each metal atom, relaxed, undid that and relaxed again, and kept any form that was over 0.04 eV lower with no O–O or metal–metal bond. A wider search can still find lower ones. A sputtered or ALD film isn't made so, and its structure may differ.", "known_errors": "At 14 sites of seven such defects in two compositions, r²SCAN's search was repeated with about twice the starts and paths. Two, of F and Cl in an O's place, found lower starts and hadn't ended. Of the others' 14 lowest barriers, eight stayed within 0.05 eV, and six fell, by 3 to 23%, so a lower hop is often missed. Converged again in cells four times as large, in r²SCAN at the lower cutoff, 13 barriers moved by 0.06 eV (root mean square; 4% of their mean), and one of them by about 20%. Another, which moves 26 atoms, didn't converge there. At the same structures, 94 r²SCAN barriers, none of them O₂'s, differed in VASP by 0.05 eV (root mean square; 4% of their mean), and the oxide ion's by 9%. Against the RPA at the same structures, 131 barriers of F, Cl, N₂ and the oxide ion differed by 8% in r²SCAN, 4% in HSE06, 5% in DD-PBE0 and 14% in HISS (root mean squares, over their mean of 1.3 eV). These defects' prefactors weren't tested, and nor was the harmonic approximation.", "lab_check": "We know of no measured barrier or rate that is surely this defect's, so these values are unchecked.", "cell": {"atoms": "In24 Ga24 Zn24 O96", "side_Å": 13.11, "film's_density_g/cm³": 5.24}, "site": "cell 2, site 117, an O that was chosen at random, apart from its cell's others", "charges": [{"charge": "−1", "start": {"it_is": "a fluoride ion", "its_anions": [{"atom": "F", "its_metals_(and_how_many_O_each_has)": "Zn at 2.13 Å (4 O), Zn at 2.17 Å (4 O), In at 2.28 Å (5 O)", "Bader_charge_e": -0.81}]}, "search": "21 relaxations at neighbouring places, 17 NEBs and 15 saddles, some of which may be the same", "hops": [{"hop": "F moves to another place", "its_move_Å": 3.59, "its_metals": {"kept": "none", "lost": "InZn2", "gained": "InGa"}, "saddles_on_the_way": 2, "film's_change": {"furthest_move": "F by 3.59 Å", "move_over_0.5_Å": "1 F and 1 O", "bonds_broken": "1 Zn–O"}, "saddle": {"its_unstable_mode_moves_most": "F", "its_anions": [{"atom": "F", "its_metals_(and_how_many_O_each_has)": "Zn at 2.00 Å (4 O), Ga at 2.27 Å (4 O)", "Bader_charge_e": -0.81}], "atoms_within_3.5_Å_of_the_moving_F_xyz": "F 0.00 0.00 0.00; Zn -1.51 1.00 0.85; Ga 1.78 0.89 -1.09; O 1.18 2.26 0.14; O 2.54 -0.28 0.08; Zn 1.30 1.28 1.85; O -2.81 0.44 -0.48; O -2.09 -0.45 2.17; O -0.52 1.81 2.48; In -1.34 -2.38 1.71; O 1.53 0.41 -2.83; O -1.70 2.77 -0.12; O 0.65 -2.95 1.43; Zn 2.75 -2.10 -0.10", "imaginary_wavenumber_cm⁻¹": 120}, "end": {"it_is": "a fluoride ion", "its_anions": [{"atom": "F", "its_metals_(and_how_many_O_each_has)": "Ga at 1.96 Å (4 O), In at 2.26 Å (5 O)", "Bader_charge_e": -0.79}]}, "end_over_the_start_eV": {"r²SCAN": 0.33, "HSE06": 0.32, "DD-PBE0": 0.34, "HISS": 0.35, "HSE06, relaxed": 0.32}, "barrier_eV": {"r²SCAN": 0.55, "HSE06": 0.49, "DD-PBE0": 0.5, "HISS": 0.48, "HSE06, relaxed": 0.5}, "barrier's_range_across_methods": {"eV": 0.07, "percent_of_their_mean": 14}, "zero-point_change_eV": 0.01, "other_saddles_that_slow_it": [{"over_r²SCAN's_highest_eV": {"r²SCAN": -0.04, "HSE06": -0.03, "DD-PBE0": -0.02, "HISS": -0.01}, "imaginary_wavenumber_cm⁻¹": 54, "zero-point_change_eV": 0.02, "prefactor_THz": {"100 °C": 1.1, "250 °C": 1.2, "400 °C": 1.2}}], "rates": {"100 °C": {"prefactor_THz": 3.2, "log10_of_the_rate_per_second": {"r²SCAN": 4.8, "HSE06": 5.6, "DD-PBE0": 5.4, "HISS": 5.5, "HSE06, relaxed": 5.5}, "range_in_decades": 0.8}, "250 °C": {"prefactor_THz": 3.4, "log10_of_the_rate_per_second": {"r²SCAN": 6.9, "HSE06": 7.4, "DD-PBE0": 7.3, "HISS": 7.4, "HSE06, relaxed": 7.4}, "range_in_decades": 0.5}, "400 °C": {"prefactor_THz": 3.5, "log10_of_the_rate_per_second": {"r²SCAN": 8.0, "HSE06": 8.4, "DD-PBE0": 8.4, "HISS": 8.4, "HSE06, relaxed": 8.4}, "range_in_decades": 0.4}}, "notes": ["Its rates count the other saddle given too, while the barrier and the prefactor beside them are those of r²SCAN's highest alone. A height over it is from single points at both saddles, as the search left them, with spin tested only at a narrow gap. Relaxed HSE06 takes HSE06's."]}, {"hop": "F moves to another place", "its_move_Å": 3.88, "its_metals": {"kept": "none", "lost": "InZn2", "gained": "InZn"}, "saddles_on_the_way": 2, "film's_change": {"furthest_move": "F by 3.88 Å", "move_over_0.5_Å": "1 F"}, "saddle": {"its_unstable_mode_moves_most": "F", "its_anions": [{"atom": "F", "its_metals_(and_how_many_O_each_has)": "Zn at 1.92 Å (3 O)", "Bader_charge_e": -0.8}], "atoms_within_3.5_Å_of_the_moving_F_xyz": "F 0.00 0.00 0.00; Zn 1.65 -0.77 0.61; O 2.29 1.02 0.85; Ga 1.76 2.13 -0.52; O 0.63 -1.76 2.17; In -1.34 -1.09 2.36; O -2.53 -1.45 0.68; O 1.52 1.67 -2.25; O -2.82 1.72 0.19; O 0.70 3.18 0.64; Zn -1.74 2.44 1.63; O 2.32 -2.59 0.14"}, "end": {"it_is": "a fluoride ion", "its_anions": [{"atom": "F", "its_metals_(and_how_many_O_each_has)": "Zn at 2.01 Å (3 O), In at 2.21 Å (4 O)", "Bader_charge_e": -0.81}]}, "end_over_the_start_eV": {"r²SCAN": 0.0, "HSE06": -0.04, "DD-PBE0": -0.03, "HISS": -0.05, "HSE06, relaxed": -0.08}, "barrier_eV": {"r²SCAN": 0.76, "HSE06": 0.65, "DD-PBE0": 0.67, "HISS": 0.67, "HSE06, relaxed": 0.63}, "barrier's_range_across_methods": {"eV": 0.14, "percent_of_their_mean": 20}, "notes": ["It has no rates, as the start or the saddle has another imaginary mode, or the saddle none."]}], "barriers_of_the_other_hops_that_were_found,_in_r²SCAN_at_the_lower_cutoff_eV": [2.45, 2.46, 2.47, 2.6]}], "note_on_the_runs": "A run of rough relaxations has up to four, with the time of all and the steps of the longest.", "run_times": ["rough r²SCAN relaxations of a search, in our DFT code, 6 runs (169 atoms): 198 to 1,064 s each on 4 vCPUs (AMD EPYC, Intel Xeon).", "rough r²SCAN bands, with their saddles and descents, in our DFT code, 17 runs (169 atoms): 751 to 5,202 s each on 4 vCPUs (AMD EPYC, AMD EPYC 9755, Intel Xeon).", "r²SCAN saddle search and single point, in our DFT code, 2 runs (169 atoms): 356 to 359 s each on 8 vCPUs (AMD EPYC 9755).", "single points in HSE06, DD-PBE0, HISS, with the search for lower states, in our DFT code, 4 runs (169 atoms): 40 to 52 s each on one H100.", "HSE06 saddle search and single point, in our DFT code, 2 runs (169 atoms): 38 to 47 s each on one H100.", "r²SCAN relaxation and single point, in our DFT code, 2 runs (169 atoms): 305 to 368 s each on 8 vCPUs (AMD EPYC 9755, Intel Xeon).", "HSE06 relaxation and single point, in our DFT code, 2 runs (169 atoms): 29 to 31 s each on one H100.", "the whole cell's rough r²SCAN force constants, by finite differences, in our DFT code, 4 runs (169 atoms): 215 to 280 s each on one H100.", "single points in r²SCAN, HSE06, DD-PBE0, HISS, with the search for lower states, in our DFT code, 2 runs (169 atoms): 46 to 55 s each on one H100."]}